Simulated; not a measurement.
{"reaction": "Ir(CH2CHCH2)(CO)3 + HCl → IrCl(CO)3 + CH3CHCH2", "what": "Protolysis in the gas: the Cl of HCl takes the place of CH2CHCH2 on Ir, and that leaves with its H.", "abbreviations": {"CH2CHCH2": "allyl"}, "about": "One reaction of two uncharged molecules in the gas. The first is a precursor for atomic layer or chemical vapour deposition, a fragment of one or the product of its earlier exchanges, and the other a co-reactant, etchant, by-product or radical that it may meet. Such reactions run where doses overlap, and are only analogues of those on a surface. The reaction was listed by rule, so the same pair may react faster in another way, and its molecules may never have been made. Each is taken as a monomer, though some, such as BH3 and many of Al's, dimerise. Formulas show which atoms are joined, and no multiple bonds.", "method": {"program": "PySCF 2.15.1, in Gaussian basis sets with density fitting. Elements beyond Kr have scalar-relativistic core potentials, and lighter ones no relativity.", "search": "The learned potential OrbMol-v2 searched each molecule's shapes, conformers and spins. It sought the path from random guesses with the bonds half made, and by drawing the free molecules together, and followed each saddle down on both sides. Isomers of one complex are taken to interconvert freely.", "structures": "The lowest few forms of each molecule and the lowest path's saddles were relaxed in ωB97X-D3(BJ), in def2-TZVP with def2-SVP on C and H. So were that path's intermediates, and the reactants' complex and the deepest one where the potential binds them by over 34 kJ/mol, in one whole spin. That functional also gave the harmonic vibrations (by finite differences), the dipoles, the Mayer bond orders and the Hirshfeld charges, whose free atoms are spherical, spin-restricted Hartree–Fock ones.", "energies": "Single points on those structures in def2-TZVPD, with no counterpoise correction. ωB97M-V is the main method, and each molecule has the spin that is lowest in it. Open shells are unrestricted, and so is a singlet saddle, pair's complex or molecule with a partly filled d shell, where ωB97X-D3(BJ) finds that lower. Those states were tested for stability only in that functional, from which the others start. The d⁰ molecules of Cr, Ru and Os were tested too, unless a doubt says otherwise, but are taken as open shells only where all four functionals prefer that by 8 kJ/mol or more, since exact exchange favours it. Other singlet molecules are restricted and untested. r²SCAN has no exact exchange, and usually puts barriers too low. Spin–orbit coupling is left out, but for the levels of free O, OH and halogen atoms, which are from separate first-order PBE0 runs in our DFT code.", "CCSD(T)": "On restricted Hartree–Fock orbitals with a frozen core, in def2-TZVPP, plus MP2's change on going to def2-QZVPP. It isn't extrapolated to a complete basis. Transition metals' outer s and p shells, and the d shells of Ga to Br and In to I, are correlated in these valence bases with no counterpoise correction, which overbinds their saddles and complexes (by up to 26 kJ/mol, or 39%, in a few tests in MP2).", "thermal_terms": "Ideal gases at 1 bar, of rigid rotors with unscaled harmonic vibrations, each in one conformer. The entropy of modes under about 100 cm⁻¹ is damped by Grimme's formula. All the methods share these terms.", "rates": "Transition-state theory from the free reactants over each saddle, with Eckart's tunnelling. That is in series with their meeting, as hard spheres 5 Å across, and with the products' parting, by detailed balance with such a meeting (or for a single product, with its falling apart at kT/h). They're forward rates, in the limit of high pressure, with any complex in a steady state. An error of 10 kJ/mol changes one eightfold at 300 °C. The shared entropies' error can be tenfold too, and isn't in the spread."}, "known_errors": ["Against measurements on small molecules, ωB97M-V missed three of our five marks. Its reaction enthalpies are off by 7 kJ/mol on average (8%) in 27 cases with no transition metal, which passed, and by 20 (24%) in 14 with one, which missed. Its 16 rates of abstraction are off threefold on average, which passed. Its 12 other rates are off twentyfold, and their changes between like cases by 106%, which missed. The worst are its only two of transition metals: Ti(NMe2)4 with NH3 is ten million times too slow, for no known reason, and Fe(CO)4 with H2, which changes spin, 20,000 times too fast. Its 20 activation energies are off by 7 kJ/mol (42%), which missed. In that order CCSD(T), which lacks that Ti case, is off by 6%, 16%, elevenfold, eightfold and 21%. Four more cases have no calculated rate. Nearly all the rates are of silanes and germanes, and none is of Mo, W, Ru, Rh or Ir, nor of an exchange between centres, a silylation, an addition to an oxo or a transfer of O.", "In 47 random cases with a rate, most of them small, a separate search from other random starts gave one over ten times higher in 1 (2%), by 300,000 times, and over ten times lower in 2.", "DFT refines only the potential's lowest saddle for a stage, unless that fails. "], "molecules": {"Ir(CH2CHCH2)(CO)3": {"spin": "singlet", "reacting_bonds": ["Ir–C 2.13 Å, order 0.48; summed over that group's 3 donor atoms, 1.79"], "charges_e": ["Ir +0.07"], "dipole_D": 1.85, "symmetry_number": 1}, "HCl": {"spin": "singlet", "reacting_bonds": ["H–Cl 1.28 Å, order 0.99"], "dipole_D": 1.26, "symmetry_number": 1}, "IrCl(CO)3": {"spin": "singlet", "reacting_bonds": ["Ir–Cl 2.33 Å, order 0.75"], "charges_e": ["Ir -0.00"], "dipole_D": 2.78, "symmetry_number": 2}, "CH3CHCH2": {"spin": "singlet", "reacting_bonds": ["H–C 1.10 Å, order 0.96"], "dipole_D": 0.39, "symmetry_number": 1}}, "reaction_enthalpy_at_298_K_kJ_mol": {"ωB97M-V": -57.2, "PW6B95-D3(BJ)": -65.7, "PBE0-D3(BJ)": -50.9, "r²SCAN-D4": -52.3, "CCSD(T)": -48.4, "range": "17.3 kJ/mol, 32% of their mean size", "signs": "agree"}, "of_which_zero_point_kJ_mol": 7.8, "reaction_entropy_at_298_K_J_mol_K": 44.2, "ωB97M-V_reaction_free_energy_at_1_bar_kJ_mol": {"100 °C": -73.8, "200 °C": -78.2, "300 °C": -82.4, "400 °C": -86.4}, "paths": [{"whole_spin": "singlet", "tries": 152, "path": "The lowest found. A lower one may exist.", "stages": [{"saddle_between": "the reactants' complex and the products' complex, by descents on the potential, whose saddle is like this one", "imaginary_mode_cm-1": "977i", "enthalpy_over_the_free_reactants_at_298_K_kJ_mol": {"ωB97M-V": 49.8, "PW6B95-D3(BJ)": 41.1, "PBE0-D3(BJ)": 27.8, "r²SCAN-D4": 15.5, "CCSD(T)": 57.8, "range": "42.3 kJ/mol, 110% of their mean size", "signs": "agree"}, "of_which_zero_point_kJ_mol": -2.1, "entropy_at_298_K_J_mol_K": -139.6, "parting": ["Ir–C 2.22 Å, order 0.63; summed over that group's 3 donor atoms, 0.73", "H–Cl 1.54 Å, order 0.50"], "forming": ["Ir–Cl 2.58 Å, order 0.34", "H–C 1.43 Å, order 0.41"], "charge_on_the_first_reactants_atoms_e": 0.09, "structure_Å": "Ir 0.00 0.00 0.00; C -1.40 -2.69 -2.18; H -1.77 -2.75 -3.21; H -1.86 -3.36 -1.44; C -0.14 -2.18 -1.94; H 0.36 -1.68 -2.77; C 0.49 -2.07 -0.64; H 1.59 -2.10 -0.70; H 0.12 -2.79 0.09; C 0.12 -0.72 1.78; O 0.33 -1.15 2.82; C -0.39 1.77 0.59; O -0.64 2.83 0.94; C 1.20 0.61 -1.35; O 2.01 0.93 -2.08; Cl -2.45 -0.33 -0.76; H -1.97 -1.50 -1.63"}], "lowest_complexes_found": [{"what": "the products' complex", "enthalpy_over_the_free_reactants_at_298_K_kJ_mol": {"ωB97M-V": -94.9, "PW6B95-D3(BJ)": -89.0, "PBE0-D3(BJ)": -93.3, "r²SCAN-D4": -93.7, "range": "5.9 kJ/mol, 6% of their mean size", "signs": "agree"}, "entropy_at_298_K_J_mol_K": -137.3, "parting": ["Ir–C 2.15 Å, order 0.65; summed over that group's 3 donor atoms, 1.25", "H–Cl 3.67 Å, order 0.00"], "forming": ["Ir–Cl 2.39 Å, order 0.70", "H–C 1.10 Å, order 0.97"], "charge_on_the_first_reactants_atoms_e": 0.24}]}], "rates": {"°C": [100, 200, 300, 400], "log10_rate_constant_cm3_per_molecule_and_s": {"ωB97M-V": [-20.4, -18.9, -17.9, -17.2], "PW6B95-D3(BJ)": [-19.2, -18.0, -17.1, -16.5], "PBE0-D3(BJ)": [-17.4, -16.5, -15.9, -15.5], "r²SCAN-D4": [-15.7, -15.2, -14.8, -14.5], "CCSD(T)": [-21.6, -19.8, -18.6, -17.8], "range": [5.9, 4.6, 3.8, 3.3]}, "ωB97M-V_log10_chance_per_collision": [-11.0, -9.6, -8.6, -7.9], "ωB97M-V_limited_at_300_°C_by": "a saddle", "ωB97M-V_tunnelling_factor_at_the_highest_saddle": [1.9, 1.5, 1.3, 1.2]}, "doubts": ["Some of these results are doubtful; see the notes after them."], "notes_on_the_results": {"doubts": ["On the potential the singlet saddle's descent towards the reactants stops in a strained form, about 37 kJ/mol over them. The way between the two wasn't sought, so the barrier may be higher."]}, "run_times": ["search over shapes, conformers and spins, with the learned potential OrbMol-v2, 4 runs (2 to 15 atoms): 10 to 67 s each on 4 vCPUs (AMD EPYC).", "ωB97X-D3(BJ) relaxations and vibrations, and single points in four functionals, in PySCF (15 atoms): 1,408 s on 8 vCPUs (AMD EPYC).", "ωB97X-D3(BJ) relaxations and vibrations, and single points in four functionals, in PySCF, 2 runs (2 to 9 atoms): 8 to 117 s each on 4 vCPUs (AMD EPYC).", "ωB97X-D3(BJ) relaxations and vibrations, and single points in four functionals, in PySCF (8 atoms): 3,676 s on 16 vCPUs (Intel Xeon).", "search for a reaction's path, with the learned potential OrbMol-v2, 2 runs (17 atoms): 601 to 864 s each on 16 vCPUs (AMD EPYC).", "ωB97X-D3(BJ) saddle search and vibrations, and single points in four functionals, in PySCF (17 atoms): 1,692 s on 8 vCPUs (AMD EPYC).", "ωB97X-D3(BJ) relaxation of a complex, its vibrations, and single points in four functionals, in PySCF (17 atoms): 1,982 s on 8 vCPUs (AMD EPYC).", "CCSD(T) in a triple-zeta basis, and MP2 in that and a quadruple-zeta one, in PySCF, 2 runs (15 to 17 atoms): 4,898 to 9,927 s each on 32 vCPUs (AMD EPYC).", "CCSD(T) in a triple-zeta basis, and MP2 in that and a quadruple-zeta one, in PySCF, 2 runs (2 to 9 atoms): 4 to 78 s each on 4 vCPUs (AMD EPYC, Intel Xeon).", "CCSD(T) in a triple-zeta basis, and MP2 in that and a quadruple-zeta one, in PySCF (8 atoms): 1,254 s on 16 vCPUs (AMD EPYC)."]}